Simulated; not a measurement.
{"formula": "BaRuOF4", "space_group": "Pbcm", "property": "altermagnetism and spin splitting", "method": {"name": "r²SCAN", "program": "dft", "known_error": "Its classing of a given order agreed with a second analysis for all 137 antiferromagnets in our tests, so it is as sure as the calculated order and structure."}, "notes": ["In the calculated order, spins are opposed in half of the Ru–Ru pairs at 3.47 Å. The real crystal's pattern can be another.", "The remaining notes are on the crystal's structure and ground state.", "r²SCAN can choose the wrong magnetic order, or give one to a crystal that really has none."], "caution": "The crystal's structure or ground state is in some doubt; see the notes after the results.", "structure": {"cell": {"a": 5.092, "b": 13.908, "c": 5.58}, "sites": [["Ba", "4d", 0.2372, 0.0922, 0.25], ["Ru", "4d", 0.1803, 0.8244, 0.25], ["O", "4c", 0.9584, 0.25, 0], ["F", "4d", 0.1254, 0.413, 0.25], ["F", "4d", 0.4909, 0.2559, 0.25], ["F", "8e", 0.3161, 0.5804, 0.5079]], "relaxed_in": "r²SCAN", "starting_structure": "a guess, made by putting other elements into another crystal's structure, and relaxing or resizing it with learned potentials"}, "values": {"is_altermagnet": false, "largest_spin_moment_within_a_sphere_μB": 0.93, "best_other_order_less_best_altermagnet_meV_per_magnetic_atom": -50}, "ground_state": {"method": "r²SCAN", "program": "dft", "energy_above_hull_meV_per_atom": 7, "magnetic_order": "antiferromagnetic"}, "notes_on_the_results": {"notes": ["It isn't an altermagnet, since a translation takes one spin's atoms to the other's, which makes the two spins' bands the same at every k-point. Of the orders that were searched, the best altermagnet lies 50 meV per Ru higher. That compares the best order of each sort on the structure and k-points of the search's rougher runs, and so leaves out what each gains by relaxing.", "The remaining notes are on the crystal's structure and ground state.", "In its magnetic order, a distortion strains the crystal by up to 0.5% and shifts atoms by up to 0.02 Å, which is averaged out in the structure that is given.", "Without a U, the gap in r²SCAN of a compound with moments on an open d shell can be several times too narrow.", "The ground state leaves out spin–orbit coupling, which is strong on Ru, and can change or remove the moments, and with them the order and any gap."]}}